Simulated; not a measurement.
{"solid": "Nb3P", "about": "A crystal that was tested as a rival to conductors in their atomic layer deposition. It may be unstable, or no solid at these temperatures. It was relaxed from 2 structures of databases, of which the lowest goes on, with no shaking. No other forms were searched, so this needn't be the lowest or the usual one.", "method": "Plane-wave PAW DFT, with no Hubbard U or spin–orbit coupling. rev-vdW-DF2 made the structures, and the other functionals are single points on those. Each energy had a search for lower electronic states, and is extrapolated to no smearing. optB88-vdW is close kin to rev-vdW-DF2, so their agreement shows little, and RPBE has no dispersion, which leaves layered and molecular crystals strained or unbound. Every functional's thermal terms come from rev-vdW-DF2's harmonic phonons (by phonopy), at a fixed volume, with no electronic, magnetic or configurational entropy. Melting, sublimation and other changes of phase are ignored.", "lab_check": "This sort of solid hasn't been checked against measurements here.", "formation_in_eV_an_atom": {"from": "solid Nb and black phosphorus", "static_energy": {"rev-vdW-DF2": -0.662, "r²SCAN+rVV10": -0.742, "optB88-vdW": -0.623, "RPBE": -0.661}, "agreement_on_that": "The methods agree on the sign, and range over 0.12 eV an atom, or 18% of their mean.", "enthalpy_at_298_K": {"rev-vdW-DF2": -0.66, "r²SCAN+rVV10": -0.74, "optB88-vdW": -0.622, "RPBE": -0.659}, "free_energy_at_200_°C": {"rev-vdW-DF2": -0.635, "r²SCAN+rVV10": -0.716, "optB88-vdW": -0.597, "RPBE": -0.635}, "free_energy_at_300_°C": {"rev-vdW-DF2": -0.63, "r²SCAN+rVV10": -0.71, "optB88-vdW": -0.592, "RPBE": -0.629}, "free_energy_at_400_°C": {"rev-vdW-DF2": -0.625, "r²SCAN+rVV10": -0.705, "optB88-vdW": -0.586, "RPBE": -0.624}}, "in_rev-vdW-DF2": {"space_group": "P4_2/n (86)", "volume_in_Å³_an_atom": 16.34, "shortest_distances_in_Å": {"Nb–Nb": 2.614, "Nb–P": 2.548}, "structure": {"cell": {"a_Å": 10.146, "b_Å": 10.146, "c_Å": 5.081, "alpha": 90.0, "beta": 90.0, "gamma": 90.0}, "fractional_positions": "Nb 0.9134 0.4047 0.4792; Nb 0.0953 0.4134 0.9792; Nb 0.9047 0.5866 0.9792; Nb 0.0866 0.5953 0.4792; Nb 0.5866 0.0953 0.0208; Nb 0.4047 0.0866 0.5208; Nb 0.5953 0.9134 0.5208; Nb 0.4134 0.9047 0.0208; Nb 0.8543 0.0099 0.2636; Nb 0.4901 0.3543 0.7636; Nb 0.5099 0.6457 0.7636; Nb 0.1457 0.9901 0.2636; Nb 0.6457 0.4901 0.2364; Nb 0.0099 0.1457 0.7364; Nb 0.9901 0.8543 0.7364; Nb 0.3543 0.5099 0.2364; Nb 0.8063 0.2882 0.9912; Nb 0.2118 0.3063 0.4912; Nb 0.7882 0.6937 0.4912; Nb 0.1937 0.7118 0.9912; Nb 0.6937 0.2118 0.5088; Nb 0.2882 0.1937 0.0088; Nb 0.7118 0.8063 0.0088; Nb 0.3063 0.7882 0.5088; P 0.7931 0.0199 0.7668; P 0.4801 0.2931 0.2668; P 0.5199 0.7069 0.2668; P 0.2069 0.9801 0.7668; P 0.7069 0.4801 0.7332; P 0.0199 0.2069 0.2332; P 0.9801 0.7931 0.2332; P 0.2931 0.5199 0.7332"}, "other_forms": [{"space_group": "I-4 (82)", "higher_by_eV_an_atom": 0.026}], "phonons": {"atoms_in_the_supercell": 64, "highest_in_cm⁻¹_with_no_LO–TO_splitting": 386, "zero_point_energy_in_eV_an_atom": 0.039, "entropy_at_298_K_in_J/K_a_mole_of_formula_units": 112.6}}, "run_times": ["rev-vdW-DF2 relaxation of a crystal, 2 runs (16 to 32 atoms): 28 to 34 s each on 16 vCPUs (AMD EPYC).", "rev-vdW-DF2 single point, with a search for lower electronic states, 2 runs (16 to 32 atoms): 41 to 64 s each on 16 vCPUs (AMD EPYC).", "r²SCAN+rVV10 single point, with a search for lower electronic states (32 atoms): 83 s on 16 vCPUs (AMD EPYC).", "optB88-vdW single point, with a search for lower electronic states (32 atoms): 50 s on 16 vCPUs (AMD EPYC).", "RPBE single point, with a search for lower electronic states (32 atoms): 42 s on 16 vCPUs (AMD EPYC).", "rev-vdW-DF2 forces for phonopy's finite displacements, in the DFT code (64 atoms): 252 s on 16 vCPUs (AMD EPYC)."]}